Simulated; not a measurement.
{"formula": "Ra2BiTaO6", "space_group": "R-3", "property": "band gap", "method": {"name": "HSE06, without phonons or spin–orbit coupling, but for the values that name the coupling", "program": "dft", "known_error": "In our tests on 25 oxides of early transition metals to which it gave 2 to 4 eV, HSE06 missed the measured gap, mostly an edge of absorption, by 0.4 eV on average, and was usually too wide."}, "notes": ["The change that spin–orbit coupling makes to the gap is from HSE06 made self-consistent with it.", "Coordinates of k are in the reciprocal axes of the conventional cell.", "The remaining notes are on the crystal's structure and ground state.", "Nearly all the compounds of Ra from which the hull is built are copies of like elements' compounds, so a missing competing phase is likelier than usual."], "values": {"band_gap_eV": 3.8, "gap_type": "direct", "valence_top_at": "zone-boundary point k = (0, 0, 1.5)", "conduction_bottom_at": "zone-boundary point k = (0, 0, 1.5)", "least_direct_gap_eV": 3.8, "band_gap_with_spin_orbit_eV": 3.02, "least_direct_gap_with_spin_orbit_eV": 3.02}, "structure": {"cell": {"a": 6.138, "c": 15.005}, "sites": [["Ra", "6c", 0, 0, 0.2501], ["Bi", "3a", 0, 0, 0], ["Ta", "3b", 0, 0, 0.5], ["O", "18f", 0.0273, 0.4945, 0.2434]], "relaxed_in": "r²SCAN", "starting_structure": "a guess, made by putting other elements into another crystal's structure, with its cell estimated from like compounds, by learned potentials and a fit to DFT's volumes"}, "ground_state": {"method": "r²SCAN", "program": "dft", "energy_above_hull_meV_per_atom": 0, "band_gap_eV": 3.1, "band_gap_with_spin_orbit_eV": 2.37, "magnetic_order": "none"}, "run_times": {"this_property": ["HSE06 single point with band energies, 2 runs (10 atoms, 3×3×3 k-mesh): 11 s (bands at 2 k-points) and 17 s (bands at 4 k-points) on 16 vCPUs (Intel Xeon).", "HSE06+SOC single point with band energies (10 atoms, 3×3×3 k-mesh, bands at 2 k-points): 3.5 min on 32 vCPUs (Intel Xeon).", "Together these used 2.0 vCPU-hours."]}}